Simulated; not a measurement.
{"formula": "Pd5Zn3", "space_group": "Pbam", "property": "Bader charges", "method": {"name": "r²SCAN, with Bader's analysis of the density", "program": "our DFT code", "known_error": "In our tests on over 100 crystals, our DFT code's and VASP's mean charges of an element differed by 0.01 e in the median, and by about 0.3 e at most, in perchlorates, where our DFT code's match a calculation with all the electrons."}, "notes": ["Sites are numbered by element in the order of the structure's list, and are given only where an element's atoms differ by 0.05 e or more.", "A Bader charge is not an oxidation state: in a salt it's usually smaller, and in an alloy it also counts how the atoms share the space.", "Our own script averages the atoms' charges, and gives any maximum of the density on a bond between two like atoms of a non-metal or metalloid to those atoms.", "Electrons between the atoms, as in an electride, count as an atom's unless the density has a maximum there."], "structure": {"cell": {"a": 5.323, "b": 10.275, "c": 4.166}, "sites": [["Pd", "2a", 0, 0, 0], ["Pd", "4g", 0.1278, 0.2649, 0], ["Pd", "4h", 0.1705, 0.6123, 0.5], ["Zn", "2c", 0, 0.5, 0], ["Zn", "4h", 0.1571, 0.8666, 0.5]], "relaxed_in": "r²SCAN", "starting_structure": "a guess, made by putting other elements into another crystal's structure, and relaxing or resizing it with learned potentials"}, "values": {"mean_charges_e": {"Pd": -0.31, "Zn": 0.52}, "charges_of_unlike_sites_e": {"Pd1": -0.32, "Pd2": -0.28, "Pd3": -0.34}, "mean_basin_volumes_Å3": {"Pd": 16.2, "Zn": 11.0}}, "ground_state": {"method": "r²SCAN", "program": "our DFT code", "energy_above_hull_meV_per_atom": 0, "magnetic_order": "none"}, "run_times": {"this_property": ["Our DFT code, r²SCAN single point with Bader charges (16 atoms, 378 k-points): 21 s on 16 vCPUs (AMD EPYC)."]}}